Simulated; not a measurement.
{"formula": "TiAt2O7", "space_group": "Cmcm", "property": "Bader charges", "method": {"name": "r²SCAN, with Bader's analysis of the density", "program": "our DFT code", "known_error": "In our tests on over 100 crystals, our DFT code's and VASP's mean charges of an element differed by 0.01 e in the median, and by about 0.3 e at most, in perchlorates, where our DFT code's match a calculation with all the electrons."}, "notes": ["Sites are numbered by element in the order of the structure's list, and are given only where an element's atoms differ by 0.05 e or more.", "A Bader charge is not an oxidation state: in a salt it's usually smaller, and in an alloy it also counts how the atoms share the space.", "Our own script averages the atoms' charges, and gives any maximum of the density on a bond between two like atoms of a non-metal or metalloid to those atoms.", "The values leave out spin–orbit coupling.", "The remaining notes are on the crystal's structure and ground state.", "Nearly all the compounds of At from which the hull is built are copies of like elements' compounds, so a missing competing phase is likelier than usual.", "Spin–orbit coupling, left out unless a result names it, is strong in At. In our r²SCAN tests it raised four astatides' formation energies by 0.2 eV per At atom, lowered KAtF₄'s by as much, and narrowed the astatides' gaps by up to 0.9 eV.", "The gap in r²SCAN is typically 20 to 30% too narrow, by our tests.", "With spin–orbit coupling a gap in r²SCAN is usually too narrow, so it needn't be nearer the real one than the gap without."], "structure": {"cell": {"a": 10.209, "b": 7.859, "c": 7.217}, "sites": [["Ti", "4a", 0, 0, 0], ["At", "8g", 0.2372, 0.2592, 0.25], ["O", "4c", 0, 0.0759, 0.25], ["O", "8g", 0.1803, 0.5328, 0.25], ["O", "16h", 0.1368, 0.1737, 0.5471]], "relaxed_in": "r²SCAN", "starting_structure": "a guess, made by putting other elements into another crystal's structure, with its cell estimated from like compounds, by learned potentials and a fit to DFT's volumes"}, "values": {"mean_charges_e": {"Ti": 2.38, "At": 2.85, "O": -1.16}, "charges_of_unlike_sites_e": {"O1": -1.19, "O2": -1.13, "O3": -1.16}, "mean_basin_volumes_Å3": {"Ti": 6.8, "At": 15.4, "O": 14.7}}, "ground_state": {"method": "r²SCAN", "program": "our DFT code", "energy_above_hull_meV_per_atom": 1, "magnetic_order": "none"}, "notes_on_the_results": {"notes": ["The basins leave out 3% of the cell, where the density is under 0.001 electrons per bohr³.", "The remaining notes are on the crystal's structure and ground state.", "The crystal's relaxation began in space group Cmc2_1 with 20 atoms in the primitive cell, and ended within 0.03 Å of the higher symmetry of space group Cmcm."]}, "run_times": {"this_property": ["Our DFT code, r²SCAN single point with Bader charges (20 atoms, 144 k-points): 46 s on 4 vCPUs (Intel Xeon)."]}}